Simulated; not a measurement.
{"material": "a (001) superlattice of perovskite SrTiO₃ and SrHfO₃, with 3 and 1 planes of cations in turn, stress-free", "wanted": "its energy against competing phases", "series": ["a (001) superlattice of perovskite SrTiO₃ and another oxide, with 3 and 1 planes of cations in turn, stress-free: that oxide changes", "a (001) superlattice of perovskite SrTiO₃ and SrHfO₃, stress-free: the number of planes of each changes", "a (hkl) superlattice of perovskite SrTiO₃ and SrHfO₃, with 3 and 1 planes of cations in turn, stress-free: the layers' plane changes"], "method": "Plane-wave PAW DFT in VASP 6.6.1 (a patched build, r10), at 0 K and without spin, in a neutral periodic cell, Sr₁₆Ti₁₂Hf₄O₄₈. It has a cutoff of 600 eV, mostly the GW potentials, a correction for Pulay stress, and 4 k-points, moved a quarter of a step off Γ. The learned potential PET-MAD searched for distortions from 34 shaken starts, and PBEsol relaxed its lowest 3 minima and went on from the lowest. Each functional relaxed the atoms and the lattice itself, and went on downhill wherever a vibration at Γ was unstable, alone or with a strain, whose stiffness was taken from the learned potential. So only distortions with this cell's period were tried. Each other phase has its own search and relaxations, in a cell and on a k-mesh of its own. HSE06's energies are for the r²SCAN+rVV10 structures, as PBEsol's on a fine k-mesh plus the hybrid's change from it on a coarse one.", "definitions": "A formula unit is that of the undoped host, SrTiO₃, with its share of any added or missing atoms. Energies have no zero-point or thermal part, and no surfaces. A cell's framework is the bonds of the cations on Ti's sites, up to 1.3 times each one's mean length. The cell counts as its phase while it keeps most of the ideal framework's bonds, gains few others, and keeps roughly its shape, so it may be tilted, distorted, or rebuilt around a dopant. Coordinations are Hoppe's effective ones. Other compounds of these elements, which weren't tried, may lie lower.", "known_errors": ["These energies have no check against measurements for such oxides.", "No superlattice has a check against measurements.", "In four cases, finer k-meshes moved these energies by up to 1.5 meV per formula unit (6% of that difference), and HSE06's by up to 4 meV (1% of that one).", "The learned potential slightly favours polar forms. Of the first 135 cells that were searched again from another seed, two ended lower, by 1 and 4 meV per formula unit. "], "a_formula_unit_could_split_into": {"perovskite SrTiO₃": 0.75, "perovskite SrHfO₃": 0.25}, "its energy over the compounds into which it could split, in meV per formula unit": {"r²SCAN+rVV10": 40.7, "PBEsol": 40.8, "LDA": 46.0, "HSE06": 46.5, "methods_agree_on_the_sign": "yes"}, "each_phase_in_r²SCAN+rVV10": {"perovskite": {"space_group": "Pc", "a_b_c_A": [3.944, 3.944, 3.947], "volume_per_formula_unit_A3": 61.41, "mean_bond_A_and_coordination": {"Sr": [2.734, 10.8], "Ti": [1.949, 5.7], "Hf": [2.055, 6.0]}, "framework's_bonds": {"ideal": 96, "lost": 0, "new": 0}, "largest_shift_from_an_ideal_site_A": 0.54, "HSE06_gap_eV": 3.74}, "perovskite SrTiO₃": {"space_group": "Cc", "a_b_c_A": [3.899, 3.899, 3.894], "volume_per_formula_unit_A3": 59.2, "mean_bond_A_and_coordination": {"Sr": [2.743, 11.7], "Ti": [1.949, 5.9]}, "framework's_bonds": {"ideal": 24, "lost": 0, "new": 0}, "largest_shift_from_an_ideal_site_A": 0.13, "HSE06_gap_eV": 3.49}, "perovskite SrHfO₃": {"space_group": "Pnma", "a_b_c_A": [4.078, 4.078, 4.071], "volume_per_formula_unit_A3": 67.69, "mean_bond_A_and_coordination": {"Sr": [2.687, 8.2], "Hf": [2.078, 6.0]}, "framework's_bonds": {"ideal": 24, "lost": 0, "new": 0}, "largest_shift_from_an_ideal_site_A": 0.41, "HSE06_gap_eV": 5.86}}, "run_times": ["a search with the learned potential PET-MAD, 3 runs (20 to 80 atoms): 61 to 931 s each on 16 vCPUs (AMD EPYC).", "PBEsol relaxation in VASP, 6 runs (80 atoms): 845 to 2,230 s each on 32 vCPUs (AMD EPYC, Intel Xeon).", "PBEsol forces on displaced atoms in VASP, 16 runs (80 atoms): 2,577 to 4,976 s each on 32 vCPUs (AMD EPYC, Intel Xeon).", "r²SCAN+rVV10 relaxation in VASP, 2 runs (80 atoms): 1,995 to 3,584 s each on 32 vCPUs (AMD EPYC).", "perturbation theory in VASP, with no result as it ran out of memory: 6,362 s on 32 vCPUs (AMD EPYC).", "PBEsol permittivity and Born charges by perturbation theory in VASP, 2 runs (80 atoms): 6,578 to 9,191 s each on 32 vCPUs (AMD EPYC, Intel Xeon).", "r²SCAN+rVV10 forces on displaced atoms in VASP, 17 runs (80 atoms): 1,140 to 2,155 s each on 32 vCPUs (AMD EPYC, Intel Xeon).", "r²SCAN+rVV10 relaxation under constant forces in VASP, 3 runs (80 atoms): 2,131 to 3,858 s each on 32 vCPUs (AMD EPYC, Intel Xeon).", "r²SCAN+rVV10 levels on a fine mesh in VASP (80 atoms): 2,590 s on 32 vCPUs (AMD EPYC).", "PBEsol relaxation under constant forces in VASP, 3 runs (80 atoms): 960 to 1,407 s each on 32 vCPUs (AMD EPYC, Intel Xeon).", "PBEsol levels on a fine mesh in VASP, 2 runs (80 atoms): 2,201 to 2,399 s each on 32 vCPUs (AMD EPYC).", "LDA relaxation in VASP, 6 runs (80 atoms): 1,404 to 2,415 s each on 32 vCPUs (AMD EPYC, Intel Xeon).", "LDA forces on displaced atoms in VASP, 6 runs (80 atoms): 1,248 to 3,057 s each on 32 vCPUs (AMD EPYC, Intel Xeon).", "LDA permittivity and Born charges by perturbation theory in VASP (80 atoms): 9,070 s on 32 vCPUs (Intel Xeon).", "LDA relaxation under constant forces in VASP, 3 runs (80 atoms): 735 to 1,414 s each on 32 vCPUs (AMD EPYC).", "LDA levels on a fine mesh in VASP (80 atoms): 1,835 s on 32 vCPUs (AMD EPYC).", "HSE06 single point in VASP, 3 runs (20 to 80 atoms): 371 to 6,401 s each on 32 vCPUs (AMD EPYC).", "dielectric-dependent hybrid single point in VASP (80 atoms): 5,212 s on 32 vCPUs (Intel Xeon).", "PBEsol relaxation in VASP, 4 runs (20 atoms): 121 to 316 s each on 16 vCPUs (AMD EPYC, Intel Xeon).", "PBEsol forces on displaced atoms in VASP, 4 runs (20 atoms): 451 to 1,289 s each on 16 vCPUs (AMD EPYC, Intel Xeon).", "r²SCAN+rVV10 relaxation in VASP, 3 runs (20 atoms): 293 to 1,237 s each on 16 vCPUs (AMD EPYC).", "PBEsol permittivity and Born charges by perturbation theory in VASP, 2 runs (20 atoms): 544 to 1,308 s each on 16 vCPUs (AMD EPYC).", "r²SCAN+rVV10 forces on displaced atoms in VASP, 5 runs (20 atoms): 593 to 840 s each on 16 vCPUs (AMD EPYC).", "LDA relaxation in VASP, 2 runs (20 atoms): 301 to 856 s each on 16 vCPUs (AMD EPYC).", "LDA forces on displaced atoms in VASP, 5 runs (20 atoms): 120 to 584 s each on 16 vCPUs (AMD EPYC).", "PBEsol levels on a fine mesh in VASP, 2 runs (20 atoms): 176 to 229 s each on 16 vCPUs (AMD EPYC)."]}